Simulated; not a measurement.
{"material": "Pm-3m TbZn(110) on Fd-3m La₂Hf₂O₇(110)", "family": "metals on semiconductors and insulators", "design": {"substrate": "La2Hf2O7", "film": "TbZn", "fit": 1}, "method": "One abrupt interface between two stoichiometric slabs in vacuum, at 0 K, with the film strained to the substrate. Indices are on the axes of each space group's standard setting. Each crystal was relaxed beforehand in r²SCAN+rVV10 in VASP. The learned potential PET-MAD ranked its faces and endings, and with D3 chose the arrangement, and but for magnetic metals and some other magnets set the film's thinning and inner displacements and each slab's far face, which DFT holds as they are. r²SCAN+rVV10 in our DFT code (PAW, 480 eV, dipole correction) relaxed up to 6 Å on each side of the interface, and the same atoms of each slab alone, for up to three pairs of endings. The values are those of the pair with the highest work of separation less the cost of its two cuts, which is the potential's less what the bare slabs gain in DFT. Band edges are those of the unstrained bulk crystals in HSE06, plus any spin–orbit shift from r²SCAN in VASP, lined up by the atoms' potentials in each slab's middle, and followed to the interface along any field there.", "check_against_measurements": {"summary": "The barriers were compared with published measurements on 249 pairs, whatever face was measured and with a pair's two barriers related by its measured gap, and were 0.45 eV off for electrons and 0.53 for holes (root mean square), with the largest misses on wide gaps. Their differences between two substrates under one metal beat predicting none, though for electrons only narrowly without the gaps of over 5 eV, but those between two metals on one substrate didn't: they were 0.44 eV off against 0.38, though 70% of those measured at 0.2 eV or more had the right sign. The works were compared with those of 62 pairs, mostly from liquid drops on ceramics or glass and then raised by 28% (the median by which the solid metals' calculated surface energies exceed their liquids' measured surface tensions), and were 0.76 J/m² too high on average, most of all on nitrides, SiC and diamond, and their differences were worse than predicting none (1.04 against 0.54 J/m²). The dipole is unchecked. Where two metals' barriers were calculated to differ by 0.65 eV or more, the measured difference was typically a third of that, so a ranking of metals is the calculation's, and may not hold in real contacts. The 25 electron barriers that were calculated at 0.6 eV or less, with 1.5 eV or more for holes, were 0.5 eV too low on average. About a fifth of the library was added after this comparison: most of its magnets, ordered alloys and semimetals, every crystal of over 24 atoms, and those with Pr, Nd or a noble gas. Eleven electron barriers with those metals, seven of them Cr's, were then 0.77 eV off, or 0.43 without Cr on BN, which was 2.2 eV too low. Three more were stopped unfinished.", "properties": {"electron barrier": {"bar": "missed, with an error in a change of substrate of 0.63 eV, against a bar of 0.40 and 1.31 for predicting no change", "least_change_taken_as_resolved": "0.65 eV"}, "hole barrier": {"bar": "missed, with an error in a change of substrate of 0.80 eV, against a bar of 0.40 and 1.71 for predicting no change", "least_change_taken_as_resolved": "0.8 eV"}}, "failed": {"a barrier's change between two metals on one substrate": "an error of 0.44 eV, against a bar of 0.40 and 0.38 for predicting no change", "work of separation": "an error in a change of 1.04 J/m², against a bar of 0.45 and 0.54 for predicting no change"}}, "known_limit": "Against measurements of liquid metals on crystals with a gap, this method's works of separation did worse than predicting no change. They are those of ideal, clean faces, and can be many times the measured ones, above all on diamond, SiC and nitrides. Where our DFT code holds a lanthanide's 4f shell in the core, it uses pslibrary's PAW files with an added f projector. That projector was set by agreement with VASP, so a repeat in VASP isn't wholly independent. Our DFT code often warns that a k-mesh, which is shifted off Γ, lacks the crystal's symmetry. For 107 bulk crystals with that warning, the HSE06 gaps were within 0.1 eV of VASP's. Its effect on the slabs is untested.", "warnings": ["The 4f electrons of Tb are held in the core, as for a trivalent atom, by pslibrary's PAW files with an added f projector that was set by agreement with VASP.", "Nothing tests how far the two crystals would react in time, or whether this interface could be grown. Other faces, endings or oxygen contents can give very different values."], "caution": "Some of these results are doubtful; see the notes after them.", "substrate": {"formula": "La2Hf2O7", "space_group": "Fd-3m", "lattice_lengths_A": [10.736, 10.736, 10.736], "face": "(110)", "cells_in_the_ending": 1, "outer_planes_before_relaxing": "O₂, LaHf at 0.3 Å, O₂ at 0.7 Å, La₂Hf₂O₆ at 2.2 Å (the cut goes through a plane of O₄, and leaves it partly filled, with O₂)", "on_the_relaxed_bare_face": "each element's outermost atom lies at a depth of 0.0 Å for O, 0.2 Å for La and 0.3 Å for Hf", "hse06_gap_eV": 5.9, "r2scan_rvv10_gap_without_spin_orbit_coupling_eV": 4.76, "spin_orbit_coupling_included": true, "bare_ionisation_energy_eV": 6.66, "bare_electron_affinity_eV": 0.76}, "film": {"formula": "TbZn", "space_group": "Pm-3m", "lattice_lengths_A": [3.546, 3.546, 3.546], "face": "(110)", "cells_in_the_ending": 1, "outer_planes_before_relaxing": "TbZn, TbZn at 2.5 Å", "on_the_relaxed_bare_face": "each element's outermost atom lies at a depth of 0.0 Å for Tb and 0.0 Å for Zn", "note": "The lattice lengths are the unstrained crystal's, and the bare levels the strained film's.", "bare_work_function_eV": 3.65}, "fit": "9 cells of TbZn(110) on 2 of La₂Hf₂O₇(110), with [2-21] along [001], in 163.0 Å² and 310 atoms; the film is strained by +0.9% and +0.9% in the plane and −0.6% along its normal", "values": {"electron_barrier_eV": 1.59, "hole_barrier_eV": 4.31, "work_of_separation_J_per_m2": 1.0, "shortest_distance_across_A": 2.13, "interface_dipole_eV": 1.3}, "standard_errors": {}, "definitions": {"electron_barrier_eV": "The substrate's conduction edge less the Fermi level.", "hole_barrier_eV": "The Fermi level less the substrate's valence edge.", "work_of_separation_J_per_m2": "The energy to part the interface into two relaxed slabs, with the film still strained.", "shortest_distance_across_A": "The shortest distance between an atom of the substrate and one of the film.", "interface_dipole_eV": "How far joining raises the film's levels against the substrate's, from where a common vacuum level puts them."}, "search": ["the learned potential PET-MAD, with D3's dispersion, relaxed 32 placings, and has a work of separation of 1.04 J/m² for this one", "La₂Hf₂O₇ ends, before relaxing and in one cell of its face, in O₂, LaHf at 0.3 Å, O₂ at 0.7 Å, La₂Hf₂O₆ at 2.2 Å (the cut goes through a plane of O₄, and leaves it partly filled, with O₂)", "TbZn ends, before relaxing and in one cell of its face, in TbZn, TbZn at 2.5 Å", "the potential has no spin, and was given Y in place of Tb"], "other_endings": [], "bonding": "shortest distance across 2.13 Å (Tb–O, the film's atom first); contacts within 1.17 times their covalent radii and 0.7 Å of both atoms' shortest: Tb–O 3.7 per nm² at 2.13–2.36 Å, Zn–Hf 1.2 per nm² at 2.87–2.98 Å, Zn–La 1.8 per nm² at 3.08–3.48 Å", "structure": {"cell_A": [[0.0, 10.736, 0.0], [-15.183, 0.0, 0.0], [0.0, 0.0, 44.8]], "symbols": "O O La Hf O O La La Hf Hf O O O O O O O O O O La La Hf Hf O O O O La La Hf Hf O O O O O O O O O O La La Hf Hf O O O O La La Hf Hf O O O O O O O O O O La La Hf Hf O O O O La La Hf Hf O O O O O O O O O O La La Hf Hf O O O O La La Hf Hf O O O O O O O O La Hf O O O O La Hf O O La La Hf Hf O O O O O O O O O O La La Hf Hf O O O O La La Hf Hf O O O O O O O O O O La La Hf Hf O O O O La La Hf Hf O O O O O O O O O O La La Hf Hf O O O O La La Hf Hf O O O O O O O O O O La La Hf Hf O O O O La La Hf Hf O O O O O O O O La Hf O O Tb Zn Tb Zn Tb Zn Tb Zn Tb Zn Tb Zn Tb Zn Tb Zn Tb Zn Tb Zn Tb Zn Tb Zn Tb Zn Tb Zn Tb Zn Tb Zn Tb Zn Tb Zn Tb Zn Tb Zn Tb Zn Tb Zn Tb Zn Tb Zn Tb Zn Tb Zn Tb Zn Tb Zn Tb Zn Tb Zn Tb Zn Tb Zn Tb Zn Tb Zn Tb Zn Tb Zn Tb Zn Tb Zn Tb Zn Tb Zn Tb Zn Tb Zn Tb Zn Tb Zn Tb Zn", "substrate_atoms": 220, "positions_from_the_learned_potential_A": [[-1.69, 8.11, 6.55], [-5.9, 8.11, 6.54], [-3.8, 9.57, 6.75], [-0.0, 9.23, 6.89], [-6.12, 0.01, 7.1], [-1.47, 0.01, 7.1], [-5.67, 6.7, 8.51], [-1.92, 6.7, 8.51], [-5.79, 1.2, 8.7], [-1.8, 1.2, 8.7], [-3.8, 8.3, 8.57], [-15.18, 5.51, 8.65], [-15.18, 2.12, 8.63], [-3.8, 0.72, 8.38], [-15.18, 8.55, 8.7], [-3.8, 5.18, 8.62], [-6.01, 10.7, 10.21], [-5.34, 2.7, 10.07], [-2.26, 2.7, 10.07], [-1.58, 10.7, 10.21], [-0.0, 4.04, 10.37], [-3.8, 9.26, 10.61], [-7.59, 9.32, 10.6], [-3.8, 4.1, 10.39], [-1.58, 8.07, 10.88], [-2.24, 5.36, 10.89], [-5.36, 5.36, 10.89], [-6.01, 8.07, 10.88], [-1.9, 1.34, 12.41], [-5.69, 1.34, 12.41], [-1.9, 6.71, 12.41], [-5.69, 6.71, 12.41], [-0.0, 2.68, 12.41], [-3.8, 10.74, 12.41], [-3.8, 7.57, 12.41], [-7.59, 5.85, 12.41], [-3.8, 3.16, 12.41], [-7.59, 10.26, 12.41], [-2.24, 5.37, 13.97], [-1.56, 8.05, 13.97], [-6.03, 8.05, 13.97], [-5.35, 5.37, 13.97], [-3.8, 9.39, 14.31], [-7.59, 4.03, 14.31], [-3.8, 4.03, 14.31], [-7.59, 9.39, 14.31], [-5.35, 2.68, 14.65], [-6.03, 10.74, 14.65], [-1.56, 10.74, 14.65], [-2.24, 2.68, 14.65], [-5.69, 6.71, 16.21], [-1.9, 6.71, 16.21], [-5.69, 1.34, 16.21], [-1.9, 1.34, 16.21], [-3.8, 8.05, 16.21], [-7.59, 5.37, 16.21], [-7.59, 2.2, 16.21], [-3.8, 0.48, 16.21], [-7.59, 8.53, 16.21], [-3.8, 4.89, 16.21], [-6.03, 0.0, 17.77], [-5.35, 2.68, 17.77], [-2.24, 2.68, 17.77], [-1.56, 0.0, 17.77], [-7.59, 4.03, 18.11], [-3.8, 9.39, 18.11], [-7.59, 9.39, 18.11], [-3.8, 4.03, 18.11], [-1.56, 8.05, 18.45], [-2.24, 5.37, 18.45], [-5.35, 5.37, 18.45], [-6.03, 8.05, 18.45], [-1.92, 1.41, 19.92], [-5.68, 1.41, 19.92], [-1.88, 6.67, 19.98], [-5.71, 6.67, 19.96], [-7.6, 2.71, 20.07], [-3.8, 0.03, 20.0], [-3.8, 7.56, 20.01], [-7.59, 5.87, 19.98], [-3.82, 3.19, 20.05], [-7.61, 10.3, 20.02], [-2.23, 5.37, 21.54], [-1.56, 8.04, 21.56], [-6.05, 8.06, 21.54], [-5.37, 5.36, 21.53], [-3.76, 9.25, 21.75], [-7.61, 4.01, 22.09], [-3.79, 4.13, 22.02], [-7.6, 9.36, 21.84], [-5.36, 2.75, 22.43], [-5.98, 10.71, 22.25], [-1.62, 10.7, 22.18], [-2.24, 2.76, 22.31], [-5.64, 6.75, 23.68], [-1.93, 6.72, 23.94], [-5.78, 1.25, 23.69], [-1.81, 1.27, 23.61], [-3.73, 8.32, 23.83], [-7.56, 5.53, 23.75], [-7.6, 2.08, 23.91], [-3.79, 0.89, 24.07], [-7.61, 8.72, 23.79], [-3.79, 5.23, 23.77], [-6.08, 0.19, 25.55], [-1.47, 0.1, 25.24], [-3.7, 9.82, 25.63], [-7.57, 9.23, 25.72], [-1.77, 8.3, 26.14], [-5.84, 8.03, 25.81], [-9.28, 8.11, 6.55], [-13.5, 8.11, 6.54], [-11.39, 9.57, 6.75], [-7.59, 9.23, 6.89], [-13.71, 0.01, 7.1], [-9.07, 0.01, 7.1], [-13.26, 6.7, 8.51], [-9.52, 6.7, 8.51], [-13.38, 1.2, 8.7], [-9.4, 1.2, 8.7], [-11.39, 8.3, 8.57], [-7.59, 5.51, 8.65], [-7.59, 2.12, 8.63], [-11.39, 0.72, 8.38], [-7.59, 8.55, 8.7], [-11.39, 5.18, 8.62], [-13.6, 10.7, 10.21], [-12.93, 2.7, 10.07], [-9.85, 2.7, 10.07], [-9.17, 10.7, 10.21], [-7.59, 4.04, 10.37], [-11.39, 9.26, 10.61], [-0.0, 9.32, 10.6], [-11.39, 4.1, 10.39], [-9.17, 8.07, 10.88], [-9.83, 5.36, 10.89], [-12.95, 5.36, 10.89], [-13.6, 8.07, 10.88], [-9.49, 1.34, 12.41], [-13.29, 1.34, 12.41], [-9.49, 6.71, 12.41], [-13.29, 6.71, 12.41], [-7.59, 2.68, 12.41], [-11.39, 10.74, 12.41], [-11.39, 7.57, 12.41], [0.0, 5.85, 12.41], [-11.39, 3.16, 12.41], [0.0, 10.26, 12.41], [-9.83, 5.37, 13.97], [-9.15, 8.05, 13.97], [-13.63, 8.05, 13.97], [-12.95, 5.37, 13.97], [-11.39, 9.39, 14.31], [0.0, 4.03, 14.31], [-11.39, 4.03, 14.31], [0.0, 9.39, 14.31], [-12.95, 2.68, 14.65], [-13.63, 10.74, 14.65], [-9.15, 10.74, 14.65], [-9.83, 2.68, 14.65], [-13.29, 6.71, 16.21], [-9.49, 6.71, 16.21], [-13.29, 1.34, 16.21], [-9.49, 1.34, 16.21], [-11.39, 8.05, 16.21], [0.0, 5.37, 16.21], [0.0, 2.2, 16.21], [-11.39, 0.48, 16.21], [0.0, 8.53, 16.21], [-11.39, 4.89, 16.21], [-13.63, 0.0, 17.77], [-12.95, 2.68, 17.77], [-9.83, 2.68, 17.77], [-9.15, 0.0, 17.77], [0.0, 4.03, 18.11], [-11.39, 9.39, 18.11], [0.0, 9.39, 18.11], [-11.39, 4.03, 18.11], [-9.15, 8.05, 18.45], [-9.83, 5.37, 18.45], [-12.95, 5.37, 18.45], [-13.63, 8.05, 18.45], [-9.51, 1.4, 19.93], [-13.27, 1.4, 19.94], [-9.47, 6.67, 19.97], [-13.29, 6.67, 19.98], [-15.18, 2.7, 20.05], [-11.38, 0.01, 20.02], [-11.39, 7.56, 20.02], [-15.18, 5.86, 19.99], [-11.35, 3.18, 20.06], [-15.17, 10.24, 20.03], [-9.79, 5.33, 21.54], [-9.15, 8.05, 21.55], [-13.63, 8.03, 21.58], [-12.95, 5.35, 21.54], [-11.4, 9.23, 21.77], [-0.01, 4.09, 22.02], [-11.38, 4.1, 22.04], [-0.0, 9.31, 21.86], [-12.92, 2.72, 22.33], [-13.56, 10.69, 22.23], [-9.22, 10.7, 22.3], [-9.85, 2.71, 22.5], [-13.26, 6.66, 23.88], [-9.51, 6.71, 23.76], [-13.36, 1.26, 23.65], [-9.42, 1.21, 23.78], [-11.39, 8.24, 23.85], [-0.02, 5.51, 23.79], [-15.18, 2.15, 23.78], [-11.4, 0.84, 24.15], [-0.05, 8.58, 23.83], [-11.38, 5.2, 23.78], [-13.69, 0.03, 25.27], [-9.12, 0.02, 25.63], [-11.62, 9.64, 25.65], [-0.04, 9.45, 25.64], [-9.08, 7.81, 25.98], [-13.55, 8.04, 26.0], [-10.44, 6.29, 38.26], [-11.28, 9.27, 38.22], [-9.59, 8.67, 35.78], [-12.12, 6.89, 35.83], [-10.43, 6.29, 33.3], [-11.28, 9.27, 33.3], [-9.54, 8.78, 30.87], [-12.01, 7.02, 30.7], [-9.31, 6.99, 27.95], [-11.37, 9.32, 28.69], [-13.81, 7.48, 38.26], [-14.65, 10.46, 38.22], [-12.96, 9.87, 35.78], [-0.31, 8.08, 35.83], [-13.81, 7.48, 33.3], [-14.65, 10.47, 33.3], [-13.03, 9.89, 30.93], [-0.26, 8.08, 30.75], [-13.62, 7.42, 28.08], [-14.7, 10.16, 28.52], [-12.12, 1.52, 38.26], [-12.97, 4.5, 38.22], [-11.28, 3.9, 35.78], [-13.8, 2.12, 35.83], [-12.12, 1.52, 33.3], [-12.96, 4.5, 33.3], [-11.29, 4.06, 30.58], [-13.9, 2.17, 30.82], [-12.36, 1.54, 28.47], [-13.46, 4.36, 28.29], [-2.0, 8.67, 38.26], [-2.84, 0.92, 38.22], [-1.15, 0.32, 35.78], [-3.68, 9.27, 35.83], [-2.0, 8.68, 33.3], [-2.84, 0.92, 33.3], [-1.22, 0.27, 30.82], [-3.61, 9.1, 31.0], [-1.96, 8.38, 28.32], [-3.19, 0.91, 28.37], [-0.31, 2.71, 38.26], [-1.16, 5.69, 38.22], [-14.65, 5.09, 35.78], [-2.0, 3.31, 35.83], [-0.31, 2.71, 33.3], [-1.15, 5.69, 33.3], [-14.64, 5.12, 30.81], [-1.95, 3.28, 30.77], [-0.55, 2.38, 28.26], [-1.08, 5.39, 28.39], [-5.38, 9.87, 38.26], [-6.22, 2.11, 38.22], [-4.53, 1.52, 35.78], [-7.06, 10.47, 35.83], [-5.37, 9.87, 33.3], [-6.22, 2.11, 33.3], [-4.54, 1.5, 30.88], [-7.03, 10.56, 30.7], [-6.14, 1.17, 27.6], [-6.97, 4.72, 28.69], [-3.69, 3.9, 38.26], [-4.53, 6.88, 38.22], [-2.84, 6.29, 35.78], [-5.37, 4.5, 35.83], [-3.69, 3.9, 33.3], [-4.53, 6.89, 33.3], [-2.85, 6.21, 30.81], [-5.42, 4.5, 30.82], [-3.79, 3.9, 28.45], [-4.75, 9.66, 28.95], [-8.75, 0.32, 38.26], [-9.59, 3.3, 38.22], [-7.9, 2.71, 35.78], [-10.43, 0.92, 35.83], [-8.75, 0.33, 33.3], [-9.59, 3.31, 33.3], [-7.94, 2.67, 30.75], [-10.5, 0.98, 30.79], [-9.3, 0.5, 27.92], [-9.29, 3.54, 28.32], [-7.06, 5.09, 38.26], [-7.91, 8.07, 38.22], [-6.21, 7.48, 35.78], [-8.74, 5.69, 35.83], [-7.06, 5.1, 33.3], [-7.9, 8.08, 33.3], [-6.26, 7.47, 30.83], [-8.73, 5.67, 30.75], [-5.46, 7.13, 27.68], [-7.34, 9.22, 28.62]], "relaxed_positions_A": [[-1.69, 8.11, 6.55], [-5.9, 8.11, 6.54], [-3.8, 9.57, 6.75], [-0.0, 9.23, 6.89], [-6.12, 0.01, 7.1], [-1.47, 0.01, 7.1], [-5.67, 6.7, 8.51], [-1.92, 6.7, 8.51], [-5.79, 1.2, 8.7], [-1.8, 1.2, 8.7], [-3.8, 8.3, 8.57], [-15.18, 5.51, 8.65], [-15.18, 2.12, 8.63], [-3.8, 0.72, 8.38], [-15.18, 8.55, 8.7], [-3.8, 5.18, 8.62], [-6.01, 10.7, 10.21], [-5.34, 2.7, 10.07], [-2.26, 2.7, 10.07], [-1.58, 10.7, 10.21], [-0.0, 4.04, 10.37], [-3.8, 9.26, 10.61], [-7.59, 9.32, 10.6], [-3.8, 4.1, 10.39], [-1.58, 8.07, 10.88], [-2.24, 5.36, 10.89], [-5.36, 5.36, 10.89], [-6.01, 8.07, 10.88], [-1.9, 1.34, 12.41], [-5.69, 1.34, 12.41], [-1.9, 6.71, 12.41], [-5.69, 6.71, 12.41], [0.0, 2.68, 12.41], [-3.8, 10.74, 12.41], [-3.8, 7.57, 12.41], [-7.59, 5.85, 12.41], [-3.8, 3.16, 12.41], [-7.59, 10.26, 12.41], [-2.24, 5.37, 13.97], [-1.56, 8.05, 13.97], [-6.03, 8.05, 13.97], [-5.35, 5.37, 13.97], [-3.8, 9.39, 14.31], [-7.59, 4.03, 14.31], [-3.8, 4.03, 14.31], [-7.59, 9.39, 14.31], [-5.35, 2.68, 14.65], [-6.03, 10.74, 14.65], [-1.56, 10.74, 14.65], [-2.24, 2.68, 14.65], [-5.69, 6.71, 16.21], [-1.9, 6.71, 16.21], [-5.69, 1.34, 16.21], [-1.9, 1.34, 16.21], [-3.8, 8.05, 16.21], [-7.59, 5.37, 16.21], [-7.59, 2.2, 16.21], [-3.8, 0.48, 16.21], [-7.59, 8.53, 16.21], [-3.8, 4.89, 16.21], [-6.03, 0.0, 17.77], [-5.35, 2.68, 17.77], [-2.24, 2.68, 17.77], [-1.56, 0.0, 17.77], [-7.59, 4.03, 18.11], [-3.8, 9.39, 18.11], [-7.59, 9.39, 18.11], [-3.8, 4.03, 18.11], [-1.56, 8.05, 18.45], [-2.24, 5.37, 18.45], [-5.35, 5.37, 18.45], [-6.03, 8.05, 18.45], [-1.92, 1.4, 19.98], [-5.66, 1.41, 19.98], [-1.89, 6.68, 20.0], [-5.7, 6.68, 19.99], [-7.59, 2.71, 20.05], [-3.79, 0.01, 20.01], [-3.8, 7.57, 20.0], [-7.59, 5.89, 19.95], [-3.82, 3.17, 20.03], [-7.61, 10.28, 20.01], [-2.24, 5.34, 21.49], [-1.54, 8.09, 21.47], [-6.03, 8.05, 21.55], [-5.37, 5.35, 21.52], [-3.71, 9.25, 21.83], [-7.6, 3.99, 22.11], [-3.79, 4.13, 22.03], [-7.59, 9.33, 21.84], [-5.36, 2.72, 22.38], [-6.01, 10.71, 22.24], [-1.57, 10.73, 22.2], [-2.25, 2.74, 22.29], [-5.64, 6.73, 23.72], [-1.95, 6.63, 24.29], [-5.77, 1.25, 23.69], [-1.81, 1.29, 23.65], [-3.69, 8.25, 23.86], [-7.56, 5.53, 23.71], [-7.6, 2.08, 23.85], [-3.79, 0.72, 23.9], [-7.6, 8.68, 23.78], [-3.8, 5.18, 23.79], [-6.1, 0.16, 25.5], [-1.44, 0.1, 25.23], [-3.71, 9.82, 25.65], [-7.55, 9.21, 25.71], [-1.76, 8.3, 26.12], [-5.83, 8.01, 25.81], [-9.28, 8.11, 6.55], [-13.5, 8.11, 6.54], [-11.39, 9.57, 6.75], [-7.59, 9.23, 6.89], [-13.71, 0.01, 7.1], [-9.07, 0.01, 7.1], [-13.26, 6.7, 8.51], [-9.52, 6.7, 8.51], [-13.38, 1.2, 8.7], [-9.4, 1.2, 8.7], [-11.39, 8.3, 8.57], [-7.59, 5.51, 8.65], [-7.59, 2.12, 8.63], [-11.39, 0.72, 8.38], [-7.59, 8.55, 8.7], [-11.39, 5.18, 8.62], [-13.6, 10.7, 10.21], [-12.93, 2.7, 10.07], [-9.85, 2.7, 10.07], [-9.17, 10.7, 10.21], [-7.59, 4.04, 10.37], [-11.39, 9.26, 10.61], [-0.0, 9.32, 10.6], [-11.39, 4.1, 10.39], [-9.17, 8.07, 10.88], [-9.83, 5.36, 10.89], [-12.95, 5.36, 10.89], [-13.6, 8.07, 10.88], [-9.49, 1.34, 12.41], [-13.29, 1.34, 12.41], [-9.49, 6.71, 12.41], [-13.29, 6.71, 12.41], [-7.59, 2.68, 12.41], [-11.39, 10.74, 12.41], [-11.39, 7.57, 12.41], [0.0, 5.85, 12.41], [-11.39, 3.16, 12.41], [0.0, 10.26, 12.41], [-9.83, 5.37, 13.97], [-9.15, 8.05, 13.97], [-13.63, 8.05, 13.97], [-12.95, 5.37, 13.97], [-11.39, 9.39, 14.31], [0.0, 4.03, 14.31], [-11.39, 4.03, 14.31], [0.0, 9.39, 14.31], [-12.95, 2.68, 14.65], [-13.63, 10.74, 14.65], [-9.15, 10.74, 14.65], [-9.83, 2.68, 14.65], [-13.29, 6.71, 16.21], [-9.49, 6.71, 16.21], [-13.29, 1.34, 16.21], [-9.49, 1.34, 16.21], [-11.39, 8.05, 16.21], [0.0, 5.37, 16.21], [0.0, 2.2, 16.21], [-11.39, 0.48, 16.21], [0.0, 8.53, 16.21], [-11.39, 4.89, 16.21], [-13.63, 0.0, 17.77], [-12.95, 2.68, 17.77], [-9.83, 2.68, 17.77], [-9.15, 0.0, 17.77], [0.0, 4.03, 18.11], [-11.39, 9.39, 18.11], [0.0, 9.39, 18.11], [-11.39, 4.03, 18.11], [-9.15, 8.05, 18.45], [-9.83, 5.37, 18.45], [-12.95, 5.37, 18.45], [-13.63, 8.05, 18.45], [-9.51, 1.41, 19.99], [-13.27, 1.4, 19.99], [-9.48, 6.67, 19.99], [-13.3, 6.67, 20.0], [-15.18, 2.71, 20.04], [-11.38, 0.02, 20.01], [-11.39, 7.57, 20.01], [-15.18, 5.87, 19.97], [-11.36, 3.18, 20.04], [-15.16, 10.26, 20.02], [-9.8, 5.32, 21.52], [-9.15, 8.04, 21.56], [-13.62, 8.03, 21.58], [-12.96, 5.34, 21.53], [-11.39, 9.27, 21.81], [-0.05, 4.09, 22.04], [-11.38, 4.1, 22.05], [-0.01, 9.31, 21.88], [-12.92, 2.71, 22.3], [-13.58, 10.71, 22.23], [-9.19, 10.7, 22.29], [-9.86, 2.69, 22.45], [-13.29, 6.69, 23.83], [-9.51, 6.69, 23.8], [-13.36, 1.28, 23.67], [-9.42, 1.2, 23.78], [-11.39, 8.21, 23.83], [-0.05, 5.53, 23.77], [-15.17, 2.17, 23.75], [-11.39, 0.72, 24.01], [-0.06, 8.55, 23.82], [-11.39, 5.19, 23.76], [-13.69, 0.03, 25.27], [-9.11, -0.0, 25.57], [-11.61, 9.61, 25.65], [-0.02, 9.44, 25.65], [-9.05, 7.78, 25.96], [-13.55, 8.01, 25.96], [-10.44, 6.29, 38.23], [-11.28, 9.27, 38.19], [-9.59, 8.67, 35.76], [-12.12, 6.89, 35.81], [-10.44, 6.29, 33.28], [-11.28, 9.27, 33.28], [-9.53, 8.77, 30.87], [-12.0, 7.03, 30.6], [-9.27, 6.93, 27.93], [-11.37, 9.22, 28.69], [-13.82, 7.48, 38.23], [-14.66, 10.46, 38.19], [-12.97, 9.86, 35.76], [-0.31, 8.08, 35.81], [-13.81, 7.48, 33.28], [-14.66, 10.46, 33.28], [-13.05, 9.9, 30.93], [-0.29, 8.14, 30.73], [-13.66, 7.38, 28.05], [-14.79, 10.09, 28.53], [-12.13, 1.51, 38.23], [-12.97, 4.49, 38.19], [-11.28, 3.9, 35.76], [-13.81, 2.11, 35.81], [-12.13, 1.52, 33.28], [-12.97, 4.5, 33.28], [-11.35, 4.01, 30.48], [-13.94, 2.22, 30.75], [-12.43, 1.38, 28.41], [-13.46, 4.26, 28.27], [-2.01, 8.67, 38.23], [-2.85, 0.92, 38.19], [-1.16, 0.32, 35.76], [-3.69, 9.27, 35.81], [-2.0, 8.67, 33.28], [-2.85, 0.92, 33.28], [-1.23, 0.31, 30.85], [-3.61, 9.09, 30.97], [-1.96, 8.33, 28.3], [-3.21, 0.85, 28.33], [-0.32, 2.71, 38.23], [-1.16, 5.69, 38.19], [-14.65, 5.09, 35.76], [-2.0, 3.31, 35.81], [-0.32, 2.71, 33.28], [-1.16, 5.69, 33.28], [-14.66, 5.16, 30.78], [-1.93, 3.3, 30.65], [-0.61, 2.28, 28.11], [-1.12, 5.34, 28.35], [-5.38, 9.87, 38.23], [-6.22, 2.11, 38.19], [-4.53, 1.51, 35.76], [-7.06, 10.46, 35.81], [-5.38, 9.87, 33.28], [-6.22, 2.11, 33.28], [-4.55, 1.55, 30.84], [-7.01, 10.57, 30.6], [-6.22, 1.25, 27.56], [-6.82, 4.44, 28.46], [-3.69, 3.9, 38.23], [-4.54, 6.88, 38.19], [-2.84, 6.29, 35.76], [-5.37, 4.5, 35.81], [-3.69, 3.9, 33.28], [-4.53, 6.89, 33.28], [-2.9, 6.17, 30.8], [-5.45, 4.53, 30.67], [-3.78, 3.84, 28.29], [-4.82, 9.66, 28.95], [-8.75, 0.32, 38.23], [-9.6, 3.3, 38.19], [-7.91, 2.71, 35.76], [-10.44, 0.92, 35.81], [-8.75, 0.32, 33.28], [-9.6, 3.31, 33.28], [-7.97, 2.65, 30.7], [-10.54, 0.93, 30.71], [-9.32, 0.48, 27.86], [-9.33, 3.55, 28.27], [-7.07, 5.09, 38.23], [-7.91, 8.07, 38.19], [-6.22, 7.48, 35.76], [-8.75, 5.69, 35.81], [-7.06, 5.1, 33.28], [-7.91, 8.08, 33.28], [-6.31, 7.45, 30.81], [-8.75, 5.57, 30.67], [-5.44, 7.06, 27.68], [-7.36, 9.2, 28.58]], "largest_force_eV_per_A": 0.068}, "notes_on_the_results": {"warnings": ["La₂Hf₂O₇'s bare levels, and so the dipole, are those of its partly filled plane, and may be far from a real surface's. So may the line-up, where the crystals hardly bond.", "The joined cell has rearranged, moving an atom of Zn in TbZn by 2.9 Å, and another search could end elsewhere."]}, "run_times": ["structure search with the learned potential PET-MAD and D3 (310 atoms): 1,169 s on 16 vCPUs (AMD EPYC).", "r²SCAN+rVV10 potentials and edges of a bulk crystal in our DFT code (22 atoms): 9 s on 16 vCPUs (AMD EPYC).", "HSE06 band edges of a bulk crystal in our DFT code (22 atoms): 20 s on 60 vCPUs (AMD EPYC).", "r²SCAN+rVV10 relaxation of a slab in our DFT code (310 atoms): 1,543 s on 60 vCPUs (AMD EPYC).", "r²SCAN+rVV10 single point of a slab in our DFT code (310 atoms): 553 s on 60 vCPUs (AMD EPYC).", "r²SCAN+rVV10 relaxation of a slab in our DFT code, 2 runs (90 to 220 atoms): 119 to 414 s each on 16 vCPUs (AMD EPYC).", "r²SCAN+rVV10 single point of a slab in our DFT code, 2 runs (90 to 220 atoms): 126 to 399 s each on 16 vCPUs (AMD EPYC).", "r²SCAN+rVV10 relaxation of a slab in our DFT code, with no result as it stopped with an error, 2 runs: 628 to 646 s each on 16 vCPUs (AMD EPYC)."]}